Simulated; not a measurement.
{"formula": "AlB12C2", "space_group": "Cm", "property": "magnetic ground state among collinear orders", "method": {"name": "r²SCAN", "program": "dft", "known_error": "On insulators without a U in our tests, it told rightly whether a magnet has a net moment or is an antiferromagnet in 124 of 135, missed measured ordered moments by 0.4 μB on average, and gave an order to 9 of 22 that really have none. Its competing phases and elements may have used one too. Put on one zero, their energies agreed within 0.13 meV per atom in nine of ten, but about one magnetic run in fifty ended in another state."}, "notes": ["The moments are spins alone, and a site's is that within a sphere whose radius is about 0.4 of its atom's shortest bond.", "A label such as C1 counts that element's sites, in the structure's order."], "caution": "Some of these results are doubtful; see the notes after them.", "structure": {"cell": {"a": 9.069, "b": 5.619, "c": 5.238, "beta": 120.59}, "sites": [["Al", "2a", 0, 0, 0], ["B", "2a", 0.2217, 0, 0.9607], ["B", "2a", 0.4064, 0, 0.6266], ["B", "2a", 0.4152, 0, 0.9626], ["B", "2a", 0.6026, 0, 0.6141], ["B", "4b", 0.0729, 0.3374, 0.2889], ["B", "4b", 0.2487, 0.1628, 0.3082], ["B", "4b", 0.3444, 0.2561, 0.0981], ["B", "4b", 0.47, 0.2593, 0.4977], ["C", "2a", 0.0351, 0, 0.6713], ["C", "2a", 0.7712, 0, 0.9207]], "relaxed_in": "r²SCAN", "starting_structure": "a guess, made by putting other elements into another crystal's structure, and relaxing or resizing it with learned potentials"}, "values": {"magnetic_order": "antiferromagnetic", "kind_of_order_is_decided_in_this_method": true, "net_moment_μB_per_formula_unit": 0.0, "site_moments_μB": {"C1": [0.06, -0.06], "C2": [0.2, -0.2]}, "list_of_orders": [{"order": "the ground state's order (spins opposed in all of the C2–C2 pairs at 5.24 Å and all at 5.33 Å)", "energy_meV_per_magnetic_atom": -48}, {"order": "spins opposed in none of the C2–C2 pairs at 5.24 Å and half at 5.33 Å", "energy_meV_per_magnetic_atom": -39}, {"order": "spins opposed in all of the C2–C2 pairs at 5.24 Å and none at 5.33 Å", "energy_meV_per_magnetic_atom": -34}, {"order": "spins opposed in none of the C2–C2 pairs at 5.24 Å and all at 5.33 Å", "energy_meV_per_magnetic_atom": -2.4}, {"order": "parallel spins", "energy_meV_per_magnetic_atom": 0}]}, "ground_state": {"method": "r²SCAN", "program": "dft", "energy_above_hull_meV_per_atom": 0}, "notes_on_the_results": {"notes": ["By their coarse meshes of k-points, the list's energies can be several meV off.", "Spins are opposed in all of the C2–C2 pairs at 5.24 Å and in all at 5.33 Å.", "This is the lowest state found from seven collinear starts. The list's distances and energies, per magnetic atom, are from rougher runs with fewer k-points, on the structure relaxed from parallel spins. With the two compared states relaxed and with the full k-points, this state lies 48 meV per magnetic atom below parallel spins. The list leaves out further states, from +2.7 up. In the list, the states at −2.4 and 0 are metals. The atoms that count as magnetic here are half of the C.", "In r²SCAN, a gap as narrow as this crystal's is often half the real one, or less."]}}